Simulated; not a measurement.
{"material": "Fm-3m MgS(100) on Pnma Nd₂S₃(100)", "family": "junctions of semiconductors and insulators", "design": {"substrate": "Nd2S3", "film": "MgS", "fit": 1}, "method": "One abrupt interface between two stoichiometric slabs in vacuum, at 0 K, with the film strained to the substrate. Indices are on the axes of each space group's standard setting. Each crystal was relaxed beforehand in r²SCAN+rVV10 in VASP. The learned potential PET-MAD ranked its faces and endings, and with D3 chose the arrangement, and but for magnetic metals and some other magnets set the film's thinning and inner displacements and each slab's far face, which DFT holds as they are. r²SCAN+rVV10 in our DFT code (PAW, 480 eV, dipole correction) relaxed up to 6 Å on each side of the interface, and the same atoms of each slab alone, for up to three pairs of endings. The values are those of the pair with the highest work of separation less the cost of its two cuts, which is the potential's less what the bare slabs gain in DFT. Band edges are those of the unstrained bulk crystals in HSE06, plus any spin–orbit shift from r²SCAN in VASP, lined up by the atoms' potentials in each slab's middle, and followed to the interface along any field there.", "check_against_measurements": {"summary": "The valence offsets were compared with published measurements on 103 pairs, whatever face was measured, and the conduction offsets on 40, many of them derived from measured gaps. They were 0.91 and 0.93 eV off (root mean square). Half of the valence offsets were within 0.38 eV, but 19 missed by over 1 eV, and the worst by 3.9 eV. Sorted afterwards, those with a face that is said to be made neutral by a partly filled plane, or with a warning of a field, did no better than predicting no change, and those with a gap of over 6 eV were about 1.2 eV off. The work and the dipole are unchecked. About a fifth of the library was added after this comparison: most of its magnets, ordered alloys and semimetals, every crystal of over 24 atoms, and those with Pr, Nd or a noble gas.", "properties": {"valence offset": {"bar": "missed, with a mean error in a change of 0.92 eV, against a bar of 0.35 and 1.76 for predicting no change", "least_change_taken_as_resolved": "0.95 eV"}, "conduction offset": {"bar": "missed, with a mean error in a change of 0.70 eV, against a bar of 0.35 and 1.42 for predicting no change", "least_change_taken_as_resolved": "0.95 eV"}}}, "known_limit": "Our DFT code often warns that a k-mesh, which is shifted off Γ, lacks the crystal's symmetry. For 107 bulk crystals with that warning, the HSE06 gaps were within 0.1 eV of VASP's. Its effect on the slabs is untested.", "warnings": ["The 4f electrons of Nd are held in the core, as for a trivalent atom, by pslibrary's PAW files with an added f projector that was set by agreement with VASP.", "In real Nd₂S₃, 4f levels can lie inside this gap, which may then be narrower, and neither code has them.", "Nothing tests how far the two crystals would react in time, or whether this interface could be grown. Other faces, endings or oxygen contents can give very different values."], "caution": "Some of these results are doubtful; see the notes after them.", "substrate": {"formula": "Nd2S3", "space_group": "Pnma", "lattice_lengths_A": [7.478, 4.044, 15.62], "face": "(100)", "cells_in_the_ending": 1, "outer_planes_before_relaxing": "S, NdS₂ at 1.0 Å, Nd₂ at 1.8 Å, NdS₂ at 2.6 Å (the cut goes through a plane of S₂, and leaves it partly filled, with S)", "on_the_relaxed_bare_face": "each element's outermost atom lies at a depth of 0.0 Å for S and 1.0 Å for Nd", "hse06_gap_eV": 1.43, "r2scan_rvv10_gap_without_spin_orbit_coupling_eV": 1.03, "spin_orbit_coupling_included": true, "bare_ionisation_energy_eV": 6.56, "bare_electron_affinity_eV": 5.13}, "film": {"formula": "MgS", "space_group": "Fm-3m", "lattice_lengths_A": [5.18, 5.18, 5.18], "face": "(100)", "cells_in_the_ending": 1, "outer_planes_before_relaxing": "MgS, MgS at 2.6 Å", "on_the_relaxed_bare_face": "each element's outermost atom lies at a depth of 0.0 Å for S and 0.2 Å for Mg", "note": "The lattice lengths are the unstrained crystal's, and the bare levels the strained film's.", "hse06_gap_eV": 3.83, "r2scan_rvv10_gap_without_spin_orbit_coupling_eV": 3.46, "spin_orbit_coupling_included": false, "bare_ionisation_energy_eV": 6.02, "bare_electron_affinity_eV": 2.19}, "fit": "10 cells of MgS(100) on 2 of Nd₂S₃(100), with [01-3] along [010], in 126.3 Å² and 260 atoms; the film is strained by −1.3% and −4.7% in the plane and +2.1% along its normal", "values": {"valence_offset_eV": 0.3, "conduction_offset_eV": 2.71, "work_of_separation_J_per_m2": 0.43, "shortest_distance_across_A": 2.59, "interface_dipole_eV": -0.23, "alignment": "staggered (type II), with the lower conduction edge in Nd₂S₃ and the higher valence edge in MgS"}, "standard_errors": {}, "definitions": {"valence_offset_eV": "The film's valence edge less the substrate's.", "conduction_offset_eV": "The film's conduction edge less the substrate's.", "work_of_separation_J_per_m2": "The energy to part the interface into two relaxed slabs, with the film still strained.", "shortest_distance_across_A": "The shortest distance between an atom of the substrate and one of the film.", "interface_dipole_eV": "How far joining raises the film's levels against the substrate's, from where a common vacuum level puts them."}, "search": ["the learned potential PET-MAD, with D3's dispersion, relaxed 32 placings, and has a work of separation of 0.49 J/m² for this one", "Nd₂S₃ ends, before relaxing and in one cell of its face, in S, NdS₂ at 1.0 Å, Nd₂ at 1.8 Å, NdS₂ at 2.6 Å (the cut goes through a plane of S₂, and leaves it partly filled, with S)", "MgS ends, before relaxing and in one cell of its face, in MgS, MgS at 2.6 Å", "the potential has no spin, and was given La in place of Nd"], "other_endings": [], "bonding": "shortest distance across 2.59 Å (Mg–S, the film's atom first); contacts within 1.17 times their covalent radii and 0.7 Å of both atoms' shortest: Mg–S 2.4 per nm² at 2.59–2.77 Å, S–Nd 1.6 per nm² at 2.96–3.08 Å, Mg–Nd 0.8 per nm² at 3.70 Å", "structure": {"cell_A": [[8.087, 0.0, 0.0], [0.0, 15.62, 0.0], [0.0, 0.0, 53.76]], "symbols": "S S Nd S Nd Nd S Nd S S S S Nd S Nd Nd S Nd S S S S Nd S Nd Nd S Nd S S S S Nd S Nd Nd S Nd S S S S Nd S Nd Nd S Nd S S S S Nd S Nd Nd S Nd S S S S Nd S Nd Nd S Nd S S S S Nd S Nd Nd S Nd S S S S Nd S Nd Nd S Nd S S S S Nd S Nd Nd S Nd S S S S Nd S Nd Nd S Nd S S S S Nd S Nd Nd S Nd S S Mg S Mg S Mg S Mg S Mg S Mg S Mg S Mg S Mg S Mg S Mg S Mg S Mg S Mg S Mg S Mg S Mg S Mg S Mg S Mg S Mg S Mg S Mg S Mg S Mg S Mg S Mg S Mg S Mg S Mg S Mg S Mg S Mg S Mg S Mg S Mg S Mg S Mg S Mg S Mg S Mg S Mg S Mg S Mg S Mg S Mg S Mg S Mg S Mg S Mg S Mg S Mg S Mg S Mg S Mg S Mg S Mg S Mg S Mg S Mg S Mg S Mg S Mg S Mg S Mg S Mg S Mg S Mg S Mg S Mg S", "substrate_atoms": 120, "positions_from_the_learned_potential_A": [[1.01, 9.93, 6.55], [3.03, 14.54, 7.06], [1.01, 12.52, 7.56], [1.01, 3.23, 7.41], [3.03, 8.68, 8.06], [1.01, 0.67, 8.37], [3.03, 11.31, 9.18], [3.03, 4.41, 8.94], [1.01, 6.68, 8.69], [3.03, 1.63, 10.13], [1.01, 13.93, 10.26], [3.03, 8.78, 11.07], [1.01, 10.99, 11.32], [1.01, 4.42, 11.27], [3.03, 14.93, 11.98], [1.01, 7.12, 12.26], [3.03, 12.2, 12.93], [3.03, 3.19, 12.94], [1.01, 1.05, 13.07], [3.03, 6.1, 13.95], [1.01, 9.52, 14.09], [3.03, 14.57, 14.96], [1.01, 12.43, 15.1], [1.01, 3.42, 15.11], [3.03, 8.5, 15.78], [1.01, 0.69, 16.0], [3.03, 11.23, 16.66], [3.03, 4.62, 16.68], [1.01, 6.76, 16.81], [3.03, 1.71, 17.69], [1.01, 13.91, 17.82], [3.03, 8.86, 18.7], [1.01, 11.0, 18.84], [1.01, 4.39, 18.85], [3.03, 14.93, 19.52], [1.01, 7.12, 19.73], [3.03, 12.2, 20.4], [3.03, 3.19, 20.41], [1.01, 1.05, 20.55], [3.03, 6.1, 21.43], [1.01, 9.52, 21.56], [3.03, 14.57, 22.44], [1.01, 12.43, 22.57], [1.01, 3.42, 22.59], [3.03, 8.5, 23.25], [1.01, 0.69, 23.52], [3.02, 11.23, 24.22], [3.05, 4.58, 24.23], [1.0, 6.78, 24.38], [3.03, 1.65, 25.27], [0.96, 13.97, 25.39], [3.05, 8.98, 26.58], [0.99, 11.23, 26.55], [1.1, 4.25, 26.38], [3.0, 14.95, 27.08], [1.04, 7.01, 27.26], [2.98, 12.38, 28.09], [3.11, 3.16, 28.15], [0.98, 0.91, 28.41], [3.07, 5.95, 28.76], [5.05, 9.93, 6.55], [7.07, 14.54, 7.06], [5.05, 12.52, 7.56], [5.06, 3.23, 7.41], [7.08, 8.68, 8.06], [5.05, 0.67, 8.37], [7.08, 11.31, 9.18], [7.08, 4.41, 8.94], [5.05, 6.68, 8.69], [7.08, 1.63, 10.13], [5.06, 13.93, 10.26], [7.08, 8.78, 11.07], [5.05, 10.99, 11.32], [5.06, 4.42, 11.27], [7.08, 14.93, 11.98], [5.05, 7.12, 12.26], [7.08, 12.2, 12.93], [7.08, 3.19, 12.94], [5.05, 1.05, 13.07], [7.08, 6.1, 13.95], [5.05, 9.52, 14.09], [7.08, 14.57, 14.96], [5.05, 12.43, 15.1], [5.05, 3.42, 15.11], [7.08, 8.5, 15.78], [5.05, 0.69, 16.0], [7.08, 11.23, 16.66], [7.08, 4.62, 16.68], [5.05, 6.76, 16.81], [7.08, 1.71, 17.69], [5.05, 13.91, 17.82], [7.08, 8.86, 18.7], [5.05, 11.0, 18.84], [5.05, 4.39, 18.85], [7.08, 14.93, 19.52], [5.05, 7.12, 19.73], [7.08, 12.2, 20.4], [7.08, 3.19, 20.41], [5.05, 1.05, 20.55], [7.08, 6.1, 21.43], [5.05, 9.52, 21.56], [7.08, 14.57, 22.44], [5.05, 12.43, 22.57], [5.05, 3.42, 22.59], [7.08, 8.5, 23.25], [5.05, 0.69, 23.51], [7.07, 11.21, 24.25], [7.08, 4.57, 24.23], [5.08, 6.79, 24.4], [7.07, 1.67, 25.26], [5.06, 13.96, 25.38], [7.1, 9.01, 26.77], [5.01, 11.23, 26.55], [5.04, 4.27, 26.39], [7.03, 14.94, 27.16], [5.12, 7.01, 27.32], [7.01, 12.39, 28.23], [7.14, 3.05, 28.03], [5.04, 1.1, 28.43], [7.16, 5.71, 28.77], [5.2, 1.76, 47.01], [2.78, 0.97, 47.21], [2.78, 0.98, 44.56], [3.59, 14.25, 44.47], [0.35, 0.2, 41.86], [2.78, 0.98, 41.86], [2.78, 0.98, 39.22], [1.97, 3.32, 39.22], [0.35, 0.2, 36.57], [2.78, 0.98, 36.57], [2.78, 0.95, 33.9], [0.36, 0.23, 33.88], [0.41, 0.21, 31.13], [2.78, 1.01, 31.3], [6.82, 4.88, 47.01], [4.4, 4.1, 47.21], [4.39, 4.1, 44.56], [5.2, 1.76, 44.47], [1.97, 3.32, 41.86], [4.4, 4.1, 41.86], [4.4, 4.1, 39.22], [3.59, 6.44, 39.22], [1.97, 3.32, 36.57], [4.4, 4.1, 36.57], [4.41, 4.08, 33.92], [1.96, 3.3, 34.04], [1.94, 3.34, 31.63], [4.36, 3.99, 31.05], [1.97, 3.32, 47.01], [7.63, 2.54, 47.21], [7.63, 2.54, 44.56], [0.35, 0.19, 44.47], [5.2, 1.76, 41.86], [7.63, 2.54, 41.86], [7.63, 2.54, 39.22], [6.82, 4.88, 39.22], [5.2, 1.76, 36.57], [7.63, 2.54, 36.57], [7.59, 2.53, 33.95], [5.21, 1.74, 33.89], [5.21, 1.65, 31.21], [7.62, 2.62, 31.05], [5.2, 9.57, 47.01], [2.78, 8.78, 47.21], [2.78, 8.79, 44.56], [3.59, 6.44, 44.47], [0.35, 8.01, 41.86], [2.78, 8.79, 41.86], [2.78, 8.79, 39.22], [1.97, 11.13, 39.22], [0.35, 8.01, 36.57], [2.78, 8.79, 36.57], [2.78, 8.79, 33.84], [0.34, 8.03, 34.01], [0.33, 8.0, 31.51], [2.75, 8.8, 31.2], [0.35, 8.01, 47.01], [6.01, 7.22, 47.21], [6.01, 7.22, 44.56], [6.82, 4.88, 44.47], [3.59, 6.44, 41.86], [6.01, 7.22, 41.86], [6.01, 7.22, 39.22], [5.2, 9.57, 39.22], [3.59, 6.44, 36.57], [6.01, 7.22, 36.57], [5.98, 7.23, 33.92], [3.59, 6.42, 33.94], [3.54, 6.43, 31.24], [5.94, 7.29, 31.36], [3.59, 6.44, 47.01], [1.16, 5.66, 47.21], [1.16, 5.66, 44.56], [1.97, 3.32, 44.47], [6.82, 4.88, 41.86], [1.16, 5.66, 41.86], [1.16, 5.66, 39.22], [0.35, 8.01, 39.22], [6.82, 4.88, 36.57], [1.16, 5.66, 36.57], [1.15, 5.68, 33.97], [6.79, 4.86, 33.92], [6.81, 5.0, 31.27], [1.15, 5.65, 31.48], [6.82, 12.69, 47.01], [4.4, 11.91, 47.21], [4.39, 11.91, 44.56], [5.2, 9.57, 44.47], [1.97, 11.13, 41.86], [4.4, 11.91, 41.86], [4.4, 11.91, 39.22], [3.59, 14.25, 39.22], [1.97, 11.13, 36.57], [4.4, 11.91, 36.57], [4.44, 11.93, 33.88], [1.99, 11.14, 33.95], [2.0, 11.15, 31.36], [4.43, 11.9, 31.28], [1.97, 11.13, 47.01], [7.63, 10.35, 47.21], [7.63, 10.35, 44.56], [0.35, 8.0, 44.47], [5.2, 9.57, 41.86], [7.63, 10.35, 41.86], [7.63, 10.35, 39.22], [6.82, 12.69, 39.22], [5.2, 9.57, 36.57], [7.63, 10.35, 36.57], [7.64, 10.39, 33.85], [5.2, 9.57, 34.01], [5.19, 9.61, 31.5], [7.65, 10.31, 31.23], [0.35, 0.19, 47.01], [6.01, 15.03, 47.21], [6.01, 15.03, 44.56], [6.82, 12.69, 44.47], [3.59, 14.25, 41.86], [6.01, 15.03, 41.86], [6.01, 15.03, 39.22], [5.2, 1.76, 39.22], [3.59, 14.25, 36.57], [6.01, 15.03, 36.57], [6.06, 15.0, 33.83], [3.59, 14.26, 33.96], [3.61, 14.22, 31.45], [6.07, 14.97, 31.22], [3.59, 14.25, 47.01], [1.16, 13.47, 47.21], [1.16, 13.47, 44.56], [1.97, 11.13, 44.47], [6.82, 12.69, 41.86], [1.16, 13.47, 41.86], [1.16, 13.47, 39.22], [0.35, 0.2, 39.22], [6.82, 12.69, 36.57], [1.16, 13.47, 36.57], [1.13, 13.48, 33.8], [6.84, 12.69, 33.97], [6.87, 12.63, 30.88], [1.2, 13.49, 31.2]], "relaxed_positions_A": [[1.01, 9.93, 6.55], [3.03, 14.54, 7.06], [1.01, 12.52, 7.56], [1.01, 3.23, 7.41], [3.03, 8.68, 8.06], [1.01, 0.67, 8.37], [3.03, 11.31, 9.18], [3.03, 4.41, 8.94], [1.01, 6.68, 8.69], [3.03, 1.63, 10.13], [1.01, 13.93, 10.26], [3.03, 8.78, 11.07], [1.01, 10.99, 11.32], [1.01, 4.42, 11.27], [3.03, 14.93, 11.98], [1.01, 7.12, 12.26], [3.03, 12.2, 12.93], [3.03, 3.19, 12.94], [1.01, 1.05, 13.07], [3.03, 6.1, 13.95], [1.01, 9.52, 14.09], [3.03, 14.57, 14.96], [1.01, 12.43, 15.1], [1.01, 3.42, 15.11], [3.03, 8.5, 15.78], [1.01, 0.69, 16.0], [3.03, 11.23, 16.66], [3.03, 4.62, 16.68], [1.01, 6.76, 16.81], [3.03, 1.71, 17.69], [1.01, 13.91, 17.82], [3.03, 8.86, 18.7], [1.01, 11.0, 18.84], [1.01, 4.39, 18.85], [3.03, 14.93, 19.52], [1.01, 7.12, 19.73], [3.03, 12.2, 20.4], [3.03, 3.19, 20.41], [1.01, 1.05, 20.55], [3.03, 6.1, 21.43], [1.01, 9.52, 21.56], [3.03, 14.57, 22.44], [1.01, 12.43, 22.57], [1.01, 3.42, 22.59], [3.03, 8.5, 23.25], [1.01, 0.69, 23.45], [3.03, 11.23, 24.15], [3.04, 4.57, 24.17], [1.0, 6.77, 24.29], [3.04, 1.67, 25.13], [0.97, 13.95, 25.25], [3.05, 8.99, 26.49], [1.0, 11.25, 26.43], [1.09, 4.25, 26.27], [3.02, 14.96, 26.91], [1.02, 6.99, 27.11], [3.0, 12.41, 27.93], [3.15, 3.16, 27.98], [1.02, 0.92, 28.15], [3.06, 5.96, 28.57], [5.05, 9.93, 6.55], [7.07, 14.54, 7.06], [5.05, 12.52, 7.56], [5.06, 3.23, 7.41], [7.08, 8.68, 8.06], [5.05, 0.67, 8.37], [7.08, 11.31, 9.18], [7.08, 4.41, 8.94], [5.05, 6.68, 8.69], [7.08, 1.63, 10.13], [5.06, 13.93, 10.26], [7.08, 8.78, 11.07], [5.05, 10.99, 11.32], [5.06, 4.42, 11.27], [7.08, 14.93, 11.98], [5.05, 7.12, 12.26], [7.08, 12.2, 12.93], [7.08, 3.19, 12.94], [5.05, 1.05, 13.07], [7.08, 6.1, 13.95], [5.05, 9.52, 14.09], [7.08, 14.57, 14.96], [5.05, 12.43, 15.1], [5.05, 3.42, 15.11], [7.08, 8.5, 15.78], [5.05, 0.69, 16.0], [7.08, 11.23, 16.66], [7.08, 4.62, 16.68], [5.05, 6.76, 16.81], [7.08, 1.71, 17.69], [5.05, 13.91, 17.82], [7.08, 8.86, 18.7], [5.05, 11.0, 18.84], [5.05, 4.39, 18.85], [7.08, 14.93, 19.52], [5.05, 7.12, 19.73], [7.08, 12.2, 20.4], [7.08, 3.19, 20.41], [5.05, 1.05, 20.55], [7.08, 6.1, 21.43], [5.05, 9.52, 21.56], [7.08, 14.57, 22.44], [5.05, 12.43, 22.57], [5.05, 3.42, 22.59], [7.08, 8.5, 23.25], [5.06, 0.69, 23.45], [7.07, 11.2, 24.17], [7.09, 4.57, 24.17], [5.07, 6.78, 24.3], [7.08, 1.68, 25.13], [5.07, 13.96, 25.25], [7.09, 9.0, 26.61], [5.02, 11.25, 26.42], [5.06, 4.26, 26.26], [7.07, 14.95, 26.98], [5.11, 6.99, 27.14], [7.03, 12.41, 28.05], [7.14, 3.02, 27.87], [5.05, 1.06, 28.2], [7.13, 5.72, 28.57], [5.17, 1.73, 46.93], [2.75, 0.95, 47.13], [2.75, 0.95, 44.48], [3.56, 14.23, 44.39], [0.32, 0.17, 41.78], [2.75, 0.95, 41.78], [2.75, 0.95, 39.14], [1.94, 3.29, 39.14], [0.32, 0.17, 36.5], [2.75, 0.95, 36.5], [2.75, 0.93, 33.8], [0.31, 0.21, 33.78], [0.35, 0.18, 31.11], [2.74, 0.95, 31.19], [6.79, 4.86, 46.93], [4.37, 4.07, 47.13], [4.36, 4.08, 44.48], [5.17, 1.73, 44.39], [1.94, 3.29, 41.78], [4.37, 4.08, 41.78], [4.37, 4.08, 39.14], [3.56, 6.42, 39.14], [1.94, 3.29, 36.5], [4.37, 4.08, 36.5], [4.37, 4.06, 33.93], [1.93, 3.28, 33.91], [1.91, 3.3, 31.46], [4.3, 3.92, 30.73], [1.94, 3.29, 46.93], [7.6, 2.51, 47.13], [7.6, 2.51, 44.48], [0.32, 0.17, 44.39], [5.17, 1.73, 41.78], [7.6, 2.51, 41.78], [7.6, 2.51, 39.14], [6.79, 4.86, 39.14], [5.17, 1.73, 36.5], [7.6, 2.51, 36.5], [7.57, 2.51, 33.95], [5.19, 1.74, 33.76], [5.17, 1.63, 31.1], [7.6, 2.6, 30.76], [5.17, 9.54, 46.93], [2.75, 8.76, 47.13], [2.75, 8.76, 44.48], [3.56, 6.42, 44.39], [0.32, 7.98, 41.78], [2.75, 8.76, 41.78], [2.75, 8.76, 39.14], [1.94, 11.1, 39.14], [0.32, 7.98, 36.5], [2.75, 8.76, 36.5], [2.74, 8.75, 33.78], [0.3, 7.99, 33.92], [0.3, 7.97, 31.41], [2.72, 8.77, 31.1], [0.32, 7.98, 46.93], [5.98, 7.2, 47.13], [5.98, 7.2, 44.48], [6.79, 4.86, 44.39], [3.56, 6.42, 41.78], [5.98, 7.2, 41.78], [5.98, 7.2, 39.14], [5.17, 9.54, 39.14], [3.56, 6.42, 36.5], [5.98, 7.2, 36.5], [5.95, 7.19, 33.83], [3.56, 6.38, 33.82], [3.51, 6.4, 31.08], [5.91, 7.25, 31.24], [3.56, 6.42, 46.93], [1.13, 5.64, 47.13], [1.13, 5.64, 44.48], [1.94, 3.29, 44.39], [6.79, 4.86, 41.78], [1.13, 5.64, 41.78], [1.13, 5.64, 39.14], [0.32, 7.98, 39.14], [6.79, 4.86, 36.5], [1.13, 5.64, 36.5], [1.12, 5.65, 33.87], [6.76, 4.82, 33.78], [6.79, 4.97, 31.1], [1.12, 5.63, 31.36], [6.79, 12.67, 46.93], [4.37, 11.88, 47.13], [4.36, 11.89, 44.48], [5.17, 9.54, 44.39], [1.94, 11.1, 41.78], [4.37, 11.89, 41.78], [4.37, 11.89, 39.14], [3.56, 14.23, 39.14], [1.94, 11.1, 36.5], [4.37, 11.89, 36.5], [4.4, 11.9, 33.8], [1.95, 11.11, 33.85], [1.96, 11.11, 31.29], [4.4, 11.88, 31.18], [1.94, 11.1, 46.93], [7.6, 10.32, 47.13], [7.6, 10.32, 44.48], [0.32, 7.98, 44.39], [5.17, 9.54, 41.78], [7.6, 10.32, 41.78], [7.6, 10.32, 39.14], [6.79, 12.67, 39.14], [5.17, 9.54, 36.5], [7.6, 10.32, 36.5], [7.6, 10.36, 33.79], [5.16, 9.54, 33.91], [5.15, 9.57, 31.41], [7.61, 10.27, 31.13], [0.32, 0.17, 46.93], [5.98, 15.01, 47.13], [5.98, 15.01, 44.48], [6.79, 12.67, 44.39], [3.56, 14.23, 41.78], [5.98, 15.01, 41.78], [5.98, 15.01, 39.14], [5.17, 1.73, 39.14], [3.56, 14.23, 36.5], [5.98, 15.01, 36.5], [6.01, 14.98, 33.75], [3.55, 14.23, 33.87], [3.56, 14.19, 31.34], [6.03, 14.95, 31.11], [3.56, 14.23, 46.93], [1.13, 13.45, 47.13], [1.13, 13.45, 44.48], [1.94, 11.1, 44.39], [6.79, 12.67, 41.78], [1.13, 13.45, 41.78], [1.13, 13.45, 39.14], [0.32, 0.17, 39.14], [6.79, 12.67, 36.5], [1.13, 13.45, 36.5], [1.09, 13.45, 33.74], [6.8, 12.67, 33.88], [6.83, 12.6, 30.81], [1.15, 13.45, 31.1]], "largest_force_eV_per_A": 0.02}, "notes_on_the_results": {"warnings": ["Nd₂S₃'s bare levels, and so the dipole, are those of its partly filled plane, and may be far from a real surface's. So may the line-up, where the crystals hardly bond."]}, "run_times": ["structure search with the learned potential PET-MAD and D3 (260 atoms): 315 s on 16 vCPUs (AMD EPYC).", "r²SCAN+rVV10 potentials and edges of a bulk crystal in our DFT code, 2 runs (2 to 20 atoms): 3 to 6 s each on 16 vCPUs (AMD EPYC).", "HSE06 band edges of a bulk crystal in our DFT code (20 atoms): 16 s on 60 vCPUs (AMD EPYC).", "HSE06 band edges of a bulk crystal in our DFT code (2 atoms): 4 s on 16 vCPUs (AMD EPYC).", "r²SCAN+rVV10 relaxation of a slab in our DFT code, 3 runs (120 to 260 atoms): 144 to 1,585 s each on 16 vCPUs (AMD EPYC).", "r²SCAN+rVV10 single point of a slab in our DFT code, 3 runs (120 to 260 atoms): 84 to 485 s each on 16 vCPUs (AMD EPYC)."]}